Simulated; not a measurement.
{"material": "R3m MoS₂(0001) on P6₃mc AlN(0001)A", "family": "junctions of semiconductors and insulators", "design": {"substrate": "AlN", "film": "MoS2 R3m", "fit": 1}, "method": "One abrupt interface between two stoichiometric slabs in vacuum, at 0 K, with the film strained to the substrate. Indices are on the axes of each space group's standard setting. Each crystal was relaxed beforehand in r²SCAN+rVV10 in VASP. The learned potential PET-MAD ranked its faces and endings, and with D3 chose the arrangement, and but for magnetic metals and some other magnets set the film's thinning and inner displacements and each slab's far face, which DFT holds as they are. r²SCAN+rVV10 in our DFT code (PAW, 480 eV, dipole correction) relaxed up to 6 Å on each side of the interface, and the same atoms of each slab alone, for up to three pairs of endings. The values are those of the pair with the highest work of separation less the cost of its two cuts, which is the potential's less what the bare slabs gain in DFT. Band edges are those of the unstrained bulk crystals in HSE06, plus any spin–orbit shift from r²SCAN in VASP, lined up by the atoms' potentials in each slab's middle, and followed to the interface along any field there.", "check_against_measurements": {"summary": "The valence offsets were compared with published measurements on 103 pairs, whatever face was measured, and the conduction offsets on 40, many of them derived from measured gaps. They were 0.91 and 0.93 eV off (root mean square). Half of the valence offsets were within 0.38 eV, but 19 missed by over 1 eV, and the worst by 3.9 eV. Sorted afterwards, those with a face that is said to be made neutral by a partly filled plane, or with a warning of a field, did no better than predicting no change, and those with a gap of over 6 eV were about 1.2 eV off. The work and the dipole are unchecked. About a fifth of the library was added after this comparison: most of its magnets, ordered alloys and semimetals, every crystal of over 24 atoms, and those with Pr, Nd or a noble gas.", "properties": {"valence offset": {"bar": "missed, with a mean error in a change of 0.92 eV, against a bar of 0.35 and 1.76 for predicting no change", "least_change_taken_as_resolved": "0.95 eV"}, "conduction offset": {"bar": "missed, with a mean error in a change of 0.70 eV, against a bar of 0.35 and 1.42 for predicting no change", "least_change_taken_as_resolved": "0.95 eV"}}}, "known_limit": "Our DFT code often warns that a k-mesh, which is shifted off Γ, lacks the crystal's symmetry. For 107 bulk crystals with that warning, the HSE06 gaps were within 0.1 eV of VASP's. Its effect on the slabs is untested.", "warnings": ["Nothing tests how far the two crystals would react in time, or whether this interface could be grown. Other faces, endings or oxygen contents can give very different values."], "caution": "Some of these results are doubtful; see the notes after them.", "substrate": {"formula": "AlN", "space_group": "P6_3mc", "lattice_lengths_A": [3.102, 3.102, 4.972], "face": "(0001)A", "cells_in_the_ending": 4, "outer_planes_before_relaxing": "Al₃, N₄ at 0.6 Å, Al₄ at 2.5 Å", "on_the_relaxed_bare_face": "each element's outermost atom lies at a depth of 0.0 Å for Al and 0.2 Å for N", "hse06_gap_eV": 5.64, "r2scan_rvv10_gap_without_spin_orbit_coupling_eV": 4.88, "spin_orbit_coupling_included": false, "bare_ionisation_energy_eV": 5.82, "bare_electron_affinity_eV": 0.18}, "film": {"formula": "MoS2", "space_group": "R3m", "lattice_lengths_A": [3.178, 3.178, 18.608], "face": "(0001)", "cells_in_the_ending": 1, "outer_planes_before_relaxing": "S, Mo at 1.6 Å", "on_the_relaxed_bare_face": "each element's outermost atom lies at a depth of 0.0 Å for S and 1.6 Å for Mo", "note": "The lattice lengths are the unstrained crystal's, and the bare levels the strained film's.", "hse06_gap_eV": 1.41, "r2scan_rvv10_gap_without_spin_orbit_coupling_eV": 1.02, "spin_orbit_coupling_included": true, "bare_ionisation_energy_eV": 5.61, "bare_electron_affinity_eV": 4.2}, "fit": "4 cells of MoS₂(0001) on 4 of AlN(0001)A, with [11-20] along [11-20], in 33.3 Å² and 120 atoms; the film is strained by −2.4% and −2.4% in the plane and +1.4% along its normal", "values": {"valence_offset_eV": 0.74, "conduction_offset_eV": -3.49, "work_of_separation_J_per_m2": 0.81, "shortest_distance_across_A": 2.56, "interface_dipole_eV": 0.54, "alignment": "straddling (type I), with the lower conduction edge in MoS₂ and the higher valence edge in MoS₂"}, "standard_errors": {"valence_offset_eV": 0.12, "conduction_offset_eV": 0.12, "interface_dipole_eV": 0.12}, "definitions": {"valence_offset_eV": "The film's valence edge less the substrate's.", "conduction_offset_eV": "The film's conduction edge less the substrate's.", "work_of_separation_J_per_m2": "The energy to part the interface into two relaxed slabs, with the film still strained.", "shortest_distance_across_A": "The shortest distance between an atom of the substrate and one of the film.", "interface_dipole_eV": "How far joining raises the film's levels against the substrate's, from where a common vacuum level puts them.", "standard_errors": "Rough allowances for tied endings, a field in a slab, charge in r²SCAN's bands or a semimetal's gap on the k-mesh. They aren't statistical, and leave out the method's own error."}, "search": ["the learned potential PET-MAD, with D3's dispersion, relaxed 32 placings of 2 pairs of endings, and has a work of separation of 0.99 J/m² for this one", "AlN(0001)A is made neutral by a partly filled outer plane, and ends, before relaxing and in 4 cells of its face, in Al₃, N₄ at 0.6 Å, Al₄ at 2.5 Å", "MoS₂ ends, before relaxing and in one cell of its face, in S, Mo at 1.6 Å"], "other_endings": ["in the same DFT with AlN ending in N, Al₄ at 1.9 Å, N₄ at 2.5 Å, which ranks 0.45 J/m² behind: valence offset +2.92 eV, conduction offset −1.31 eV, dipole +0.34 eV and work of separation 0.64 J/m², with a bare ionisation energy of 8.20 eV for AlN and S–N nearest across (its joined cell's furthest atom, of N, moved 1.90 Å; less sure, for a field in a slab, next to no gap in the joined cell, states deep in a bare slab's gap, a rearranged joined cell and a rearranged bare slab)"], "bonding": "shortest distance across 2.56 Å (S–Al, the film's atom first); contacts within 1.17 times their covalent radii and 0.7 Å of both atoms' shortest: S–Al 9.0 per nm² at 2.56 Å", "structure": {"cell_A": [[6.203, 0.0, 0.0], [-3.102, 5.372, 0.0], [0.0, 0.0, 60.48]], "symbols": "Al N N N N Al Al Al Al N N N N Al Al Al Al N N N N Al Al Al Al N N N N Al Al Al Al N N N N Al Al Al Al N N N N Al Al Al Al N N N N Al Al Al Al N N N N Al Al Al Al N N N N Al Al Al S Mo S S Mo S S Mo S S Mo S S Mo S S Mo S S Mo S S Mo S S Mo S S Mo S S Mo S S Mo S S Mo S S Mo S S Mo S S Mo S", "substrate_atoms": 72, "positions_from_the_learned_potential_A": [[4.65, 2.68, 7.47], [4.65, 1.02, 8.31], [3.21, 3.52, 8.31], [1.55, 0.89, 8.56], [-0.11, 3.52, 8.31], [1.55, 4.47, 8.71], [3.02, 1.74, 9.07], [-1.55, 4.57, 9.07], [0.08, 1.74, 9.07], [1.55, 4.48, 10.73], [3.11, 1.79, 10.94], [-1.55, 4.46, 10.94], [-0.01, 1.8, 10.94], [4.65, 0.88, 11.47], [3.09, 3.59, 11.47], [1.55, 0.89, 11.49], [0.01, 3.59, 11.47], [4.65, 0.9, 13.37], [3.1, 3.58, 13.37], [1.55, 0.9, 13.37], [0.0, 3.58, 13.37], [1.55, 4.48, 13.95], [3.1, 1.79, 13.95], [-1.55, 4.48, 13.95], [0.0, 1.79, 13.95], [1.55, 4.48, 15.85], [3.1, 1.79, 15.85], [-1.55, 4.48, 15.85], [0.0, 1.79, 15.85], [4.65, 0.9, 16.44], [3.1, 3.58, 16.44], [1.55, 0.9, 16.44], [0.0, 3.58, 16.44], [4.65, 0.9, 18.34], [3.1, 3.58, 18.34], [1.55, 0.9, 18.34], [0.0, 3.58, 18.34], [1.55, 4.48, 18.93], [3.1, 1.79, 18.93], [-1.55, 4.48, 18.93], [0.0, 1.79, 18.93], [1.55, 4.48, 20.82], [3.1, 1.79, 20.82], [-1.55, 4.48, 20.82], [0.0, 1.79, 20.82], [4.65, 0.9, 21.41], [3.1, 3.58, 21.41], [1.55, 0.9, 21.41], [0.0, 3.58, 21.41], [4.65, 0.9, 23.31], [3.1, 3.58, 23.31], [1.55, 0.9, 23.31], [0.0, 3.58, 23.31], [1.55, 4.48, 23.9], [3.1, 1.79, 23.91], [-1.55, 4.47, 23.91], [-0.0, 1.79, 23.91], [1.55, 4.48, 25.78], [3.1, 1.79, 25.8], [-1.55, 4.48, 25.8], [0.0, 1.79, 25.8], [4.65, 0.87, 26.42], [3.08, 3.6, 26.42], [1.55, 0.9, 26.33], [0.02, 3.6, 26.42], [4.65, 0.96, 28.28], [3.15, 3.55, 28.28], [1.55, 0.9, 28.3], [-0.06, 3.55, 28.28], [3.12, 1.8, 28.67], [-1.55, 4.46, 28.67], [-0.02, 1.8, 28.67], [-0.0, 1.82, 53.01], [1.55, 0.92, 51.43], [-0.0, 1.82, 49.86], [0.0, 3.6, 46.82], [1.55, 2.7, 45.25], [0.0, 3.6, 43.67], [1.55, 2.7, 40.53], [0.0, 1.81, 38.96], [1.55, 2.7, 37.38], [0.0, 1.8, 34.37], [1.55, 0.91, 32.78], [0.0, 1.8, 31.23], [3.1, 1.82, 53.01], [4.65, 0.92, 51.43], [3.1, 1.82, 49.86], [3.1, 3.6, 46.82], [-1.55, 2.7, 45.25], [3.1, 3.6, 43.67], [-1.55, 2.7, 40.53], [3.1, 1.81, 38.96], [-1.55, 2.7, 37.38], [3.1, 1.8, 34.37], [4.65, 0.89, 32.78], [3.1, 1.8, 31.23], [-1.55, 4.5, 53.01], [-0.0, 3.61, 51.43], [-1.55, 4.5, 49.86], [1.55, 0.91, 46.82], [3.1, 0.02, 45.25], [1.55, 0.91, 43.67], [3.1, 0.02, 40.53], [-1.55, 4.49, 38.96], [3.1, 0.02, 37.38], [-1.55, 4.49, 34.36], [0.02, 3.6, 32.78], [-1.55, 4.49, 31.23], [1.55, 4.5, 53.01], [3.1, 3.61, 51.43], [1.55, 4.5, 49.86], [4.65, 0.91, 46.82], [0.0, 0.02, 45.25], [4.65, 0.91, 43.67], [0.0, 0.02, 40.53], [1.55, 4.49, 38.96], [0.0, 0.02, 37.38], [1.55, 4.49, 34.38], [3.09, 3.6, 32.78], [1.55, 4.49, 31.19]], "relaxed_positions_A": [[4.65, 2.68, 7.47], [4.65, 1.02, 8.31], [3.21, 3.52, 8.31], [1.55, 0.89, 8.56], [-0.11, 3.52, 8.31], [1.55, 4.47, 8.71], [3.02, 1.74, 9.07], [-1.55, 4.57, 9.07], [0.08, 1.74, 9.07], [1.55, 4.48, 10.73], [3.11, 1.79, 10.94], [-1.55, 4.46, 10.94], [-0.01, 1.8, 10.94], [4.65, 0.88, 11.47], [3.09, 3.59, 11.47], [1.55, 0.89, 11.49], [0.01, 3.59, 11.47], [4.65, 0.9, 13.37], [3.1, 3.58, 13.37], [1.55, 0.9, 13.37], [0.0, 3.58, 13.37], [1.55, 4.48, 13.95], [3.1, 1.79, 13.95], [-1.55, 4.48, 13.95], [0.0, 1.79, 13.95], [1.55, 4.48, 15.85], [3.1, 1.79, 15.85], [-1.55, 4.48, 15.85], [0.0, 1.79, 15.85], [4.65, 0.9, 16.44], [3.1, 3.58, 16.44], [1.55, 0.9, 16.44], [0.0, 3.58, 16.44], [4.65, 0.9, 18.34], [3.1, 3.58, 18.34], [1.55, 0.9, 18.34], [0.0, 3.58, 18.34], [1.55, 4.48, 18.93], [3.1, 1.79, 18.93], [-1.55, 4.48, 18.93], [0.0, 1.79, 18.93], [1.55, 4.48, 20.82], [3.1, 1.79, 20.82], [-1.55, 4.48, 20.82], [0.0, 1.79, 20.82], [4.65, 0.9, 21.41], [3.1, 3.58, 21.41], [1.55, 0.9, 21.41], [0.0, 3.58, 21.41], [4.65, 0.9, 23.31], [3.1, 3.58, 23.31], [1.55, 0.9, 23.31], [0.0, 3.58, 23.31], [1.55, 4.48, 23.9], [3.11, 1.79, 23.91], [-1.55, 4.47, 23.91], [-0.0, 1.79, 23.91], [1.55, 4.48, 25.78], [3.1, 1.79, 25.81], [-1.55, 4.48, 25.81], [0.0, 1.79, 25.81], [4.65, 0.86, 26.43], [3.07, 3.6, 26.43], [1.55, 0.9, 26.33], [0.03, 3.6, 26.43], [4.65, 0.95, 28.29], [3.15, 3.56, 28.29], [1.55, 0.9, 28.29], [-0.05, 3.55, 28.29], [3.12, 1.81, 28.64], [-1.55, 4.46, 28.64], [-0.02, 1.8, 28.64], [-0.0, 1.81, 53.09], [1.55, 0.91, 51.51], [-0.0, 1.81, 49.93], [0.0, 3.59, 46.9], [1.55, 2.69, 45.33], [0.0, 3.59, 43.75], [1.55, 2.69, 40.61], [0.0, 1.8, 39.04], [1.55, 2.69, 37.46], [0.0, 1.8, 34.35], [1.55, 0.9, 32.77], [0.0, 1.8, 31.2], [3.1, 1.81, 53.09], [4.65, 0.91, 51.51], [3.1, 1.81, 49.93], [3.1, 3.59, 46.9], [-1.55, 2.69, 45.33], [3.1, 3.59, 43.75], [-1.55, 2.69, 40.61], [3.1, 1.8, 39.04], [-1.55, 2.69, 37.46], [3.11, 1.8, 34.34], [4.66, 0.88, 32.76], [3.11, 1.8, 31.2], [-1.55, 4.49, 53.09], [-0.0, 3.6, 51.51], [-1.55, 4.49, 49.93], [1.55, 0.9, 46.9], [3.1, 0.01, 45.33], [1.55, 0.9, 43.75], [3.1, 0.01, 40.61], [-1.55, 4.48, 39.04], [3.1, 0.01, 37.46], [-1.55, 4.48, 34.34], [0.02, 3.59, 32.76], [-1.55, 4.48, 31.2], [1.55, 4.49, 53.09], [3.1, 3.6, 51.51], [1.55, 4.49, 49.93], [4.65, 0.9, 46.9], [0.0, 0.01, 45.33], [4.65, 0.9, 43.75], [0.0, 0.01, 40.61], [1.55, 4.48, 39.04], [0.0, 0.01, 37.46], [1.55, 4.48, 34.36], [3.09, 3.6, 32.76], [1.55, 4.48, 31.14]], "largest_force_eV_per_A": 0.02}, "notes_on_the_results": {"warnings": ["The slab of AlN carries a field, by which its levels are put 0.81 eV higher at the interface than in its middle. The values are less sure for that.", "Alone, the slab of AlN has states deep in its gap, as a face that isn't fully reconstructed does. Its bare levels, the dipole and the work may therefore be far from a real surface's, and so may the line-up where the crystals hardly bond.", "The joined cell has next to no gap in r²SCAN, so the offsets depend on how the states there are filled."]}, "run_times": ["structure search with the learned potential PET-MAD and D3 (120 atoms): 265 s on 16 vCPUs (AMD EPYC).", "r²SCAN+rVV10 potentials and edges of a bulk crystal in our DFT code, 2 runs (3 to 4 atoms): 4 to 9 s each on 16 vCPUs (AMD EPYC).", "HSE06 band edges of a bulk crystal in our DFT code, 2 runs (3 to 4 atoms): 8 to 17 s each on 16 vCPUs (AMD EPYC, Intel Xeon).", "r²SCAN+rVV10 relaxation of a slab in our DFT code, 5 runs (48 to 120 atoms): 47 to 872 s each on 16 vCPUs (AMD EPYC, Intel Xeon).", "r²SCAN+rVV10 single point of a slab in our DFT code, 5 runs (48 to 120 atoms): 17 to 290 s each on 16 vCPUs (AMD EPYC, Intel Xeon)."]}